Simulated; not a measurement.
{"material": "F-43m SiGe(110) on R-3 BiI₃(01-12)", "family": "junctions of semiconductors and insulators", "design": {"substrate": "BiI3", "film": "SiGe", "fit": 1}, "method": "One abrupt interface between two stoichiometric slabs in vacuum, at 0 K, with the film strained to the substrate. Indices are on the axes of each space group's standard setting. Each crystal was relaxed beforehand in r²SCAN+rVV10 in VASP. The learned potential PET-MAD ranked its faces and endings, and with D3 chose the arrangement, and but for magnetic metals and some other magnets set the film's thinning and inner displacements and each slab's far face, which DFT holds as they are. r²SCAN+rVV10 in our DFT code (PAW, 480 eV, dipole correction) relaxed up to 6 Å on each side of the interface, and the same atoms of each slab alone, for up to three pairs of endings. The values are those of the pair with the highest work of separation less the cost of its two cuts, which is the potential's less what the bare slabs gain in DFT. Band edges are those of the unstrained bulk crystals in HSE06, plus any spin–orbit shift, lined up by the atoms' potentials in each slab's middle, and followed to the interface along any field there. The spin–orbit shifts of BiI₃ are HSE06's own, on that build. They're how far the whole zone's edges move, against the mean potential, when the coupling is turned on. The spin–orbit shifts of SiGe are from r²SCAN in VASP. A bare slab's levels follow its field only until a band edge reaches the Fermi level, but the dipole follows it all the way, as the joined cell's levels do.", "check_against_measurements": {"summary": "The valence offsets were compared with published measurements on 103 pairs, whatever face was measured, and the conduction offsets on 40, many of them derived from measured gaps. They were 0.91 and 0.93 eV off (root mean square). Half of the valence offsets were within 0.38 eV, but 19 missed by over 1 eV, and the worst by 3.9 eV. Sorted afterwards, those with a face that is said to be made neutral by a partly filled plane, or with a warning of a field, did no better than predicting no change, and those with a gap of over 6 eV were about 1.2 eV off. The work and the dipole are unchecked. About a fifth of the library was added after this comparison: most of its magnets, ordered alloys and semimetals, every crystal of over 24 atoms, and those with Pr, Nd or a noble gas.", "properties": {"valence offset": {"bar": "missed, with a mean error in a change of 0.92 eV, against a bar of 0.35 and 1.76 for predicting no change", "least_change_taken_as_resolved": "0.95 eV"}, "conduction offset": {"bar": "missed, with a mean error in a change of 0.70 eV, against a bar of 0.35 and 1.42 for predicting no change", "least_change_taken_as_resolved": "0.95 eV"}}}, "known_limit": "Our DFT code often warns that a k-mesh, which is shifted off Γ, lacks the crystal's symmetry. For 107 bulk crystals with that warning, the HSE06 gaps were within 0.1 eV of VASP's. Its effect on the slabs is untested.", "warnings": ["Nothing tests how far the two crystals would react in time, or whether this interface could be grown. Other faces, endings or oxygen contents can give very different values."], "caution": "Some of these results are doubtful; see the notes after them.", "substrate": {"formula": "BiI3", "space_group": "R-3", "lattice_lengths_A": [7.559, 7.559, 20.903], "face": "(01-12)", "cells_in_the_ending": 1, "outer_planes_before_relaxing": "I₂, Bi at 0.9 Å, I₂ at 1.9 Å, Bi at 2.8 Å", "on_the_relaxed_bare_face": "each element's outermost atom lies at a depth of 0.0 Å for I and 1.1 Å for Bi", "hse06_gap_eV": 1.8, "r2scan_rvv10_gap_without_spin_orbit_coupling_eV": 2.73, "spin_orbit_coupling_included": true, "bare_ionisation_energy_eV": 6.61, "bare_electron_affinity_eV": 4.81}, "film": {"formula": "SiGe", "space_group": "F-43m", "lattice_lengths_A": [5.53, 5.53, 5.53], "face": "(110)", "cells_in_the_ending": 1, "outer_planes_before_relaxing": "SiGe, SiGe at 2.0 Å", "on_the_relaxed_bare_face": "each element's outermost atom lies at a depth of 0.0 Å for Ge and 0.8 Å for Si", "note": "The lattice lengths are the unstrained crystal's, and the bare levels the strained film's.", "hse06_gap_eV": 1.01, "r2scan_rvv10_gap_without_spin_orbit_coupling_eV": 0.72, "spin_orbit_coupling_included": true, "bare_ionisation_energy_eV": 5.15, "bare_electron_affinity_eV": 4.14}, "fit": "6 cells of SiGe(110) on 2 of BiI₃(01-12), with [1-10] along [2-1-10], in 124.3 Å² and 220 atoms; the film is strained by −0.9% and −3.4% in the plane and +1.2% along its normal", "values": {"valence_offset_eV": 1.43, "conduction_offset_eV": 0.64, "work_of_separation_J_per_m2": 0.71, "shortest_distance_across_A": 2.54, "interface_dipole_eV": -0.13, "alignment": "staggered (type II), with the lower conduction edge in BiI₃ and the higher valence edge in SiGe"}, "standard_errors": {}, "definitions": {"valence_offset_eV": "The film's valence edge less the substrate's.", "conduction_offset_eV": "The film's conduction edge less the substrate's.", "work_of_separation_J_per_m2": "The energy to part the interface into two relaxed slabs, with the film still strained.", "shortest_distance_across_A": "The shortest distance between an atom of the substrate and one of the film.", "interface_dipole_eV": "How far joining raises the film's levels against the substrate's, from where a common vacuum level puts them."}, "search": ["the learned potential PET-MAD, with D3's dispersion, relaxed 32 placings of 2 pairs of endings, and has a work of separation of 0.66 J/m² for this one", "BiI₃ ends, before relaxing and in one cell of its face, in I₂, Bi at 0.9 Å, I₂ at 1.9 Å, Bi at 2.8 Å", "SiGe ends, before relaxing and in one cell of its face, in SiGe, SiGe at 2.0 Å", "the far face of SiGe, away from the interface, is capped with hydrogen, which the count of atoms includes"], "other_endings": ["in the same DFT with BiI₃ ending in I, I at 1.9 Å, Bi at 2.8 Å (the cut goes through a plane of I₂, and leaves it partly filled, with I), which ranks 0.45 J/m² behind: valence offset +1.84 eV, conduction offset +1.05 eV, dipole +0.04 eV and work of separation 0.31 J/m², with a bare ionisation energy of 6.85 eV for BiI₃ and Si–I nearest across (its joined cell's furthest atom, of I, moved 3.58 Å; less sure, for states deep in a bare slab's gap and a rearranged joined cell)"], "bonding": "shortest distance across 2.54 Å (Si–I, the film's atom first); contacts within 1.17 times their covalent radii and 0.7 Å of both atoms' shortest: Si–I 2.4 per nm² at 2.54–2.62 Å, Ge–I 0.8 per nm² at 2.65 Å, Si–Bi 1.6 per nm² at 2.81–2.85 Å, Ge–Bi 1.6 per nm² at 2.88–2.94 Å", "structure": {"cell_A": [[7.559, 0.0, 0.0], [0.0, 16.443, 0.0], [0.0, 0.0, 60.48]], "symbols": "I I Bi I I Bi I I I I Bi I I Bi I I I I Bi I I Bi I I I I Bi I I Bi I I I I Bi I I Bi I I I I Bi I I Bi I I I I Bi I I Bi I I I I Bi I I Bi I I Ge Si Ge Si Ge Si Ge Si Ge Si Ge Si Ge Si Ge Si Ge Si Ge Si Ge Si Ge Si H H Ge Si Ge Si Ge Si Ge Si Ge Si Ge Si Ge Si Ge Si Ge Si Ge Si Ge Si Ge Si H H Ge Si Ge Si Ge Si Ge Si Ge Si Ge Si Ge Si Ge Si Ge Si Ge Si Ge Si Ge Si H H Ge Si Ge Si Ge Si Ge Si Ge Si Ge Si Ge Si Ge Si Ge Si Ge Si Ge Si Ge Si H H Ge Si Ge Si Ge Si Ge Si Ge Si Ge Si Ge Si Ge Si Ge Si Ge Si Ge Si Ge Si H H Ge Si Ge Si Ge Si Ge Si Ge Si Ge Si Ge Si Ge Si Ge Si Ge Si Ge Si Ge Si H H", "substrate_atoms": 64, "positions_from_the_learned_potential_A": [[2.53, 1.09, 7.45], [1.18, 5.06, 7.51], [0.17, 7.52, 8.52], [6.29, 2.27, 9.23], [5.06, 6.26, 9.38], [3.92, 0.82, 10.19], [2.54, 3.41, 11.12], [1.26, 7.4, 11.22], [6.31, 4.61, 12.99], [5.02, 0.39, 13.05], [3.78, 3.08, 13.92], [2.5, 5.75, 14.82], [1.28, 1.54, 14.89], [0.0, 4.22, 15.78], [6.31, 6.9, 16.66], [5.03, 2.68, 16.72], [2.53, 8.08, 18.54], [1.24, 3.86, 18.6], [0.0, 6.55, 19.47], [6.28, 1.0, 20.36], [5.06, 5.01, 20.44], [3.78, 7.69, 21.33], [2.54, 2.16, 22.2], [1.25, 6.16, 22.26], [6.25, 3.34, 24.16], [5.05, 7.4, 24.09], [3.82, 1.86, 24.84], [2.35, 4.54, 25.66], [1.27, 0.29, 26.16], [0.36, 2.92, 27.25], [6.83, 5.84, 27.68], [4.69, 2.92, 27.98], [2.53, 9.31, 7.45], [1.18, 13.28, 7.51], [0.17, 15.75, 8.52], [6.29, 10.49, 9.23], [5.06, 14.49, 9.38], [3.92, 9.04, 10.19], [2.54, 11.63, 11.12], [1.26, 15.63, 11.22], [6.31, 12.83, 12.99], [5.02, 8.61, 13.05], [3.78, 11.3, 13.92], [2.5, 13.97, 14.82], [1.28, 9.76, 14.89], [0.0, 12.44, 15.78], [6.31, 15.12, 16.66], [5.03, 10.91, 16.72], [2.53, 16.3, 18.54], [1.24, 12.08, 18.6], [0.0, 14.77, 19.47], [6.28, 9.23, 20.36], [5.06, 13.24, 20.44], [3.78, 15.91, 21.33], [2.54, 10.38, 22.2], [1.25, 14.38, 22.26], [6.31, 11.66, 24.52], [5.02, 15.59, 24.17], [3.8, 10.27, 24.9], [2.38, 12.62, 26.04], [1.33, 8.39, 25.75], [0.99, 10.08, 28.3], [5.37, 14.57, 28.13], [4.88, 9.15, 28.12], [0.98, 9.05, 51.8], [2.87, 10.44, 51.81], [6.64, 11.77, 49.85], [0.98, 7.7, 49.85], [0.97, 9.03, 47.87], [6.64, 10.44, 47.87], [6.64, 11.77, 45.9], [0.97, 7.7, 45.9], [0.97, 9.03, 43.92], [6.64, 10.44, 43.92], [6.64, 6.29, 41.94], [0.97, 7.7, 41.94], [0.97, 9.03, 39.96], [6.64, 10.44, 39.96], [6.64, 11.77, 37.98], [0.97, 7.7, 37.98], [0.97, 9.03, 36.0], [6.64, 10.44, 36.0], [6.63, 11.77, 34.04], [0.99, 7.67, 34.04], [1.04, 9.07, 32.14], [6.67, 10.42, 32.08], [6.81, 11.65, 30.06], [1.14, 7.93, 30.07], [0.98, 8.13, 53.03], [2.87, 11.34, 53.0], [0.98, 3.57, 51.8], [2.87, 4.96, 51.81], [6.64, 6.29, 49.85], [0.98, 2.22, 49.85], [0.97, 3.55, 47.87], [6.64, 4.96, 47.87], [6.64, 6.29, 45.9], [0.97, 2.22, 45.9], [0.97, 3.55, 43.92], [6.64, 4.96, 43.92], [6.64, 0.81, 41.94], [0.97, 2.22, 41.94], [0.97, 3.55, 39.96], [6.64, 4.96, 39.96], [6.64, 6.29, 37.98], [0.97, 2.22, 37.98], [0.97, 3.55, 36.0], [6.64, 4.96, 36.0], [6.64, 6.26, 33.97], [0.98, 2.25, 33.96], [1.01, 3.55, 31.91], [6.64, 4.93, 31.92], [6.7, 6.62, 30.17], [1.06, 2.12, 29.91], [0.98, 2.65, 53.03], [2.87, 5.86, 53.0], [0.98, 14.53, 51.8], [2.87, 15.92, 51.81], [6.64, 0.81, 49.85], [0.98, 13.18, 49.85], [0.97, 14.51, 47.87], [6.64, 15.92, 47.87], [6.64, 0.81, 45.9], [0.97, 13.18, 45.9], [0.97, 14.51, 43.92], [6.64, 15.92, 43.92], [6.64, 11.77, 41.94], [0.97, 13.18, 41.94], [0.97, 14.51, 39.96], [6.64, 15.92, 39.96], [6.64, 0.81, 37.98], [0.97, 13.18, 37.98], [0.97, 14.51, 36.0], [6.64, 15.92, 36.0], [6.62, 0.84, 34.04], [0.97, 13.14, 34.09], [1.03, 14.57, 32.23], [6.63, 15.85, 32.13], [6.68, 0.83, 30.29], [1.04, 13.08, 30.44], [0.98, 13.61, 53.03], [2.87, 0.38, 53.0], [4.76, 9.05, 51.8], [6.65, 10.44, 51.81], [2.87, 11.77, 49.85], [4.76, 7.7, 49.85], [4.75, 9.03, 47.87], [2.86, 10.44, 47.87], [2.86, 11.77, 45.9], [4.75, 7.7, 45.9], [4.75, 9.03, 43.92], [2.86, 10.44, 43.92], [2.86, 6.29, 41.94], [4.75, 7.7, 41.94], [4.75, 9.03, 39.96], [2.86, 10.44, 39.96], [2.86, 11.77, 37.98], [4.75, 7.7, 37.98], [4.75, 9.03, 36.0], [2.86, 10.44, 36.0], [2.88, 11.78, 34.05], [4.74, 7.68, 34.02], [4.73, 9.07, 32.07], [2.88, 10.54, 32.03], [2.84, 11.71, 29.89], [4.56, 7.65, 30.14], [4.76, 8.13, 53.03], [6.64, 11.34, 53.0], [4.76, 3.57, 51.8], [6.65, 4.96, 51.81], [2.87, 6.29, 49.85], [4.76, 2.22, 49.85], [4.75, 3.55, 47.87], [2.86, 4.96, 47.87], [2.86, 6.29, 45.9], [4.75, 2.22, 45.9], [4.75, 3.55, 43.92], [2.86, 4.96, 43.92], [2.86, 0.81, 41.94], [4.75, 2.22, 41.94], [4.75, 3.55, 39.96], [2.86, 4.96, 39.96], [2.86, 6.29, 37.98], [4.75, 2.22, 37.98], [4.75, 3.55, 36.0], [2.86, 4.96, 36.0], [2.86, 6.25, 33.99], [4.74, 2.28, 33.98], [4.67, 3.57, 31.93], [2.83, 5.09, 31.86], [2.77, 6.15, 29.64], [4.54, 1.8, 30.24], [4.76, 2.65, 53.03], [6.64, 5.86, 53.0], [4.76, 14.53, 51.8], [6.65, 15.92, 51.81], [2.87, 0.81, 49.85], [4.76, 13.18, 49.85], [4.75, 14.51, 47.87], [2.86, 15.92, 47.87], [2.86, 0.81, 45.9], [4.75, 13.18, 45.9], [4.75, 14.51, 43.92], [2.86, 15.92, 43.92], [2.86, 11.77, 41.94], [4.75, 13.18, 41.94], [4.75, 14.51, 39.96], [2.86, 15.92, 39.96], [2.86, 0.81, 37.98], [4.75, 13.18, 37.98], [4.75, 14.51, 36.0], [2.86, 15.92, 36.0], [2.88, 0.84, 34.03], [4.75, 13.19, 34.02], [4.72, 14.44, 32.0], [2.89, 15.97, 32.04], [2.72, 0.33, 29.78], [4.86, 13.02, 30.0], [4.76, 13.61, 53.03], [6.64, 0.38, 53.0]], "relaxed_positions_A": [[2.53, 1.09, 7.45], [1.18, 5.06, 7.51], [0.17, 7.52, 8.52], [6.29, 2.27, 9.23], [5.06, 6.26, 9.38], [3.92, 0.82, 10.19], [2.54, 3.41, 11.12], [1.26, 7.4, 11.22], [6.31, 4.61, 12.99], [5.02, 0.39, 13.05], [3.78, 3.08, 13.92], [2.5, 5.75, 14.82], [1.28, 1.54, 14.89], [0.0, 4.22, 15.78], [6.31, 6.9, 16.66], [5.03, 2.68, 16.72], [2.53, 8.08, 18.54], [1.24, 3.86, 18.6], [0.0, 6.55, 19.47], [6.28, 1.0, 20.36], [5.06, 5.01, 20.44], [3.78, 7.69, 21.33], [2.54, 2.16, 22.2], [1.25, 6.16, 22.26], [6.2, 3.28, 24.1], [5.07, 7.38, 24.06], [3.79, 1.84, 24.85], [2.36, 4.5, 25.65], [1.24, 0.23, 26.21], [0.34, 2.91, 27.28], [6.83, 5.84, 27.65], [4.71, 2.87, 27.95], [2.53, 9.31, 7.45], [1.18, 13.28, 7.51], [0.17, 15.75, 8.52], [6.29, 10.49, 9.23], [5.06, 14.49, 9.38], [3.92, 9.04, 10.19], [2.54, 11.63, 11.12], [1.26, 15.63, 11.22], [6.31, 12.83, 12.99], [5.02, 8.61, 13.05], [3.78, 11.3, 13.92], [2.5, 13.97, 14.82], [1.28, 9.76, 14.89], [0.0, 12.44, 15.78], [6.31, 15.12, 16.66], [5.03, 10.91, 16.72], [2.53, 16.3, 18.54], [1.24, 12.08, 18.6], [0.0, 14.77, 19.47], [6.28, 9.23, 20.36], [5.06, 13.24, 20.44], [3.78, 15.91, 21.33], [2.54, 10.38, 22.2], [1.25, 14.38, 22.26], [6.35, 11.62, 24.48], [4.99, 15.55, 24.16], [3.81, 10.24, 24.9], [2.56, 12.66, 26.09], [1.36, 8.36, 25.69], [1.01, 10.12, 28.3], [5.82, 14.89, 28.46], [4.92, 9.17, 28.06], [0.96, 9.05, 51.8], [2.85, 10.44, 51.82], [6.63, 11.77, 49.85], [0.96, 7.7, 49.85], [0.96, 9.03, 47.87], [6.63, 10.44, 47.87], [6.63, 11.77, 45.9], [0.96, 7.7, 45.9], [0.96, 9.03, 43.92], [6.63, 10.44, 43.92], [6.63, 6.29, 41.94], [0.96, 7.7, 41.94], [0.96, 9.03, 39.96], [6.63, 10.44, 39.96], [6.63, 11.77, 37.98], [0.96, 7.7, 37.98], [0.96, 9.03, 36.01], [6.63, 10.44, 36.01], [6.62, 11.74, 34.03], [0.99, 7.66, 34.05], [1.05, 9.04, 32.13], [6.67, 10.36, 32.1], [6.84, 11.61, 30.06], [1.16, 7.91, 30.05], [0.97, 8.13, 53.03], [2.85, 11.34, 53.01], [0.96, 3.57, 51.8], [2.85, 4.96, 51.82], [6.63, 6.29, 49.85], [0.96, 2.22, 49.85], [0.96, 3.55, 47.87], [6.63, 4.96, 47.87], [6.63, 6.29, 45.9], [0.96, 2.21, 45.9], [0.96, 3.55, 43.92], [6.63, 4.96, 43.92], [6.63, 0.81, 41.94], [0.96, 2.21, 41.94], [0.96, 3.55, 39.96], [6.63, 4.96, 39.96], [6.63, 6.29, 37.98], [0.96, 2.21, 37.98], [0.96, 3.55, 36.01], [6.63, 4.96, 36.01], [6.63, 6.26, 33.96], [0.97, 2.25, 33.97], [0.97, 3.5, 31.89], [6.63, 4.93, 31.91], [6.71, 6.64, 30.17], [1.02, 2.04, 29.9], [0.97, 2.65, 53.03], [2.85, 5.85, 53.01], [0.96, 14.53, 51.8], [2.85, 15.92, 51.82], [6.63, 0.81, 49.85], [0.96, 13.18, 49.85], [0.96, 14.51, 47.87], [6.63, 15.92, 47.87], [6.63, 0.81, 45.9], [0.96, 13.18, 45.9], [0.96, 14.51, 43.92], [6.63, 15.92, 43.92], [6.63, 11.77, 41.94], [0.96, 13.18, 41.94], [0.96, 14.51, 39.96], [6.63, 15.92, 39.96], [6.63, 0.81, 37.98], [0.96, 13.18, 37.98], [0.96, 14.51, 36.01], [6.63, 15.92, 36.01], [6.61, 0.87, 34.07], [0.96, 13.12, 34.09], [1.03, 14.62, 32.25], [6.6, 15.84, 32.21], [6.57, 0.78, 30.33], [1.09, 12.95, 30.66], [0.97, 13.61, 53.03], [2.85, 0.37, 53.01], [4.74, 9.05, 51.8], [6.63, 10.44, 51.82], [2.85, 11.77, 49.85], [4.74, 7.7, 49.85], [4.74, 9.03, 47.87], [2.85, 10.44, 47.87], [2.85, 11.77, 45.9], [4.74, 7.7, 45.9], [4.74, 9.03, 43.92], [2.85, 10.44, 43.92], [2.85, 6.29, 41.94], [4.74, 7.7, 41.94], [4.74, 9.03, 39.96], [2.85, 10.44, 39.96], [2.85, 11.77, 37.98], [4.74, 7.7, 37.98], [4.74, 9.03, 36.01], [2.85, 10.44, 36.01], [2.87, 11.77, 34.06], [4.72, 7.67, 34.01], [4.71, 9.05, 32.03], [2.86, 10.55, 32.04], [2.91, 11.74, 29.86], [4.55, 7.63, 30.11], [4.75, 8.13, 53.03], [6.63, 11.34, 53.01], [4.74, 3.57, 51.8], [6.63, 4.96, 51.82], [2.85, 6.29, 49.85], [4.74, 2.22, 49.85], [4.74, 3.55, 47.87], [2.85, 4.96, 47.87], [2.85, 6.29, 45.9], [4.74, 2.21, 45.9], [4.74, 3.55, 43.92], [2.85, 4.96, 43.92], [2.85, 0.81, 41.94], [4.74, 2.21, 41.94], [4.74, 3.55, 39.96], [2.85, 4.96, 39.96], [2.85, 6.29, 37.98], [4.74, 2.21, 37.98], [4.74, 3.55, 36.01], [2.85, 4.96, 36.01], [2.85, 6.22, 33.97], [4.73, 2.29, 33.99], [4.66, 3.58, 31.93], [2.8, 5.06, 31.83], [2.76, 6.12, 29.59], [4.46, 1.82, 30.25], [4.75, 2.65, 53.03], [6.63, 5.85, 53.01], [4.74, 14.53, 51.8], [6.63, 15.92, 51.82], [2.85, 0.81, 49.85], [4.74, 13.18, 49.85], [4.74, 14.51, 47.87], [2.85, 15.92, 47.87], [2.85, 0.81, 45.9], [4.74, 13.18, 45.9], [4.74, 14.51, 43.92], [2.85, 15.92, 43.92], [2.85, 11.77, 41.94], [4.74, 13.18, 41.94], [4.74, 14.51, 39.96], [2.85, 15.92, 39.96], [2.85, 0.81, 37.98], [4.74, 13.18, 37.98], [4.74, 14.51, 36.01], [2.85, 15.92, 36.01], [2.88, 0.84, 34.05], [4.75, 13.15, 34.07], [4.7, 14.45, 32.1], [2.89, 16.0, 32.05], [2.7, 0.3, 29.77], [4.96, 13.07, 30.13], [4.75, 13.61, 53.03], [6.63, 0.37, 53.01]], "largest_force_eV_per_A": 0.062}, "notes_on_the_results": {"warnings": ["Alone, the slab of SiGe has states deep in its gap, as a face that isn't fully reconstructed does. Its bare levels, the dipole and the work may therefore be far from a real surface's, and so may the line-up where the crystals hardly bond.", "The joined cell has rearranged, moving an atom of Bi in BiI₃ by 2.0 Å, and another search could end elsewhere.", "The crystals have begun to react or mix, and the values include that. These atoms have lost at least half of their shortest bonds to their own crystal, and are bonded to the other: 1 I of BiI₃ (from Bi to Si).", "The comparison with measurements had no search of the whole zone, and took every spin–orbit shift from r²SCAN, so it doesn't test how the edges of BiI₃ are found here."]}, "run_times": ["structure search with the learned potential PET-MAD and D3 (220 atoms): 628 s on 16 vCPUs (AMD EPYC).", "r²SCAN+rVV10 potentials and edges of a bulk crystal in our DFT code, 2 runs (2 to 8 atoms): 3 to 7 s each on 16 vCPUs (AMD EPYC).", "HSE06 band edges of a bulk crystal in our DFT code, 2 runs (2 to 8 atoms): 4 to 22 s each on 16 vCPUs (AMD EPYC).", "r²SCAN+rVV10 relaxation of a slab in our DFT code, 5 runs (64 to 220 atoms): 139 to 3,161 s each on 16 vCPUs (Intel Xeon).", "r²SCAN+rVV10 single point of a slab in our DFT code, 2 runs (220 atoms): 494 to 500 s each on 60 vCPUs (Intel Xeon).", "r²SCAN+rVV10 single point of a slab in our DFT code, 3 runs (64 to 156 atoms): 83 to 320 s each on 16 vCPUs (AMD EPYC, Intel Xeon).", "HSE06 band edges of BiI₃, at listed points and over the zone, in our DFT code (8 atoms): 42 s on 16 vCPUs (AMD EPYC).", "HSE06 band edges of BiI₃ over the zone, without and with spin–orbit coupling, each started from r²SCAN, in our DFT code (8 atoms): 558 s on 16 vCPUs (Intel Xeon).", "HSE06 band edges of SiGe, at listed points and over the zone, in our DFT code (2 atoms): 6 s on 16 vCPUs (AMD EPYC)."]}